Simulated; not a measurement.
{"formula": "Lu15ZrO24", "space_group": "C2", "property": "Bader charges", "method": {"name": "r²SCAN, with Bader's analysis of the density", "program": "our DFT code", "known_error": "In our tests on over 100 crystals, our DFT code's and VASP's mean charges of an element differed by 0.01 e in the median, and by about 0.3 e at most, in perchlorates, where our DFT code's match a calculation with all the electrons."}, "notes": ["A Bader charge is not an oxidation state: in a salt it's usually smaller, and in an alloy it also counts how the atoms share the space.", "Our own script averages the atoms' charges, and gives any maximum of the density on a bond between two like atoms of a non-metal or metalloid to those atoms.", "Electrons between the atoms, as in an electride, count as an atom's unless the density has a maximum there."], "values": {"mean_charges_e": {"Lu": 2.17, "Zr": 2.53, "O": -1.46}, "mean_basin_volumes_Å3": {"Lu": 12.4, "Zr": 11.4, "O": 14.9}}, "structure": {"cell": {"a": 14.604, "b": 10.359, "c": 10.33, "beta": 134.75}, "sites": [["Lu", "2a", 0, 0, 0], ["Lu", "2a", 0, 0.498, 0], ["Lu", "2b", 0, 0.4358, 0.5], ["Lu", "4c", 0.0308, 0.2155, 0.2829], ["Lu", "4c", 0.0311, 0.7176, 0.7809], ["Lu", "4c", 0.2493, 0.2166, 0.2505], ["Lu", "4c", 0.2489, 0.4664, 0.4666], ["Lu", "4c", 0.2512, 0.2185, 0.7536], ["Lu", "4c", 0.2509, 0.4696, 0.9703], ["Zr", "2b", 0, 0.9371, 0.5], ["O", "4c", 0.1078, 0.0836, 0.519], ["O", "4c", 0.1081, 0.3463, 0.2075], ["O", "4c", 0.1093, 0.5885, 0.7071], ["O", "4c", 0.1082, 0.8478, 0.008], ["O", "4c", 0.1164, 0.8184, 0.4794], ["O", "4c", 0.1207, 0.1213, 0.9813], ["O", "4c", 0.121, 0.3175, 0.7638], ["O", "4c", 0.1219, 0.6202, 0.265], ["O", "4c", 0.1485, 0.8632, 0.7721], ["O", "4c", 0.1498, 0.5767, 0.0199], ["O", "4c", 0.1519, 0.0756, 0.2842], ["O", "4c", 0.1522, 0.3563, 0.5225]], "relaxed_in": "r²SCAN", "starting_structure": "a guess, made by putting other elements into another crystal's structure, and relaxing or resizing it with learned potentials"}, "ground_state": {"method": "r²SCAN", "program": "our DFT code", "energy_above_hull_meV_per_atom": 31, "magnetic_order": "none"}, "notes_on_the_results": {"notes": ["The remaining notes are on the crystal's structure and ground state.", "The ground state's Fermi level lies about 0.7 eV above a gap of about 4.0 eV, with 1 electron between them for every 40 atoms."]}, "run_times": {"this_property": ["Our DFT code, r²SCAN single point with Bader charges (40 atoms, 180 k-points): 2.9 min on 16 vCPUs (AMD EPYC)."]}}